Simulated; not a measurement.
{"formula": "BaInNbO5", "space_group": "C2/c", "property": "elastic stiffness", "method": {"name": "r²SCAN, from the stresses under strains of about 1% with the atoms relaxed, at 0 K", "program": "dft", "known_error": "In our tests of r²SCAN on semiconductors and insulators without moments, the bulk modulus was typically 6% from the measured one (167 crystals), and the shear modulus 4%, mostly too high (57)."}, "notes": ["The constants are the independent ones, in Voigt's notation, with x along a and y in the plane of a and b.", "The remaining notes are on the crystal's structure and ground state.", "In a wide-gap oxide of Ti, V, Nb, Ta, Mo or W, the gap in r²SCAN is typically 0 to 15% below the measured edge of absorption, by our tests."], "structure": {"cell": {"a": 7.225, "b": 9.796, "c": 7.72, "beta": 113.23}, "sites": [["Ba", "4e", 0, 0.3269, 0.25], ["In", "4e", 0, 0.6913, 0.25], ["Nb", "4a", 0, 0, 0], ["O", "4e", 0, 0.0469, 0.25], ["O", "8f", 0.0943, 0.1912, 0.5829], ["O", "8f", 0.2146, 0.4414, 0.9186]], "relaxed_in": "r²SCAN", "starting_structure": "a guess, made by putting other elements into a known structure and scaling its cell"}, "values": {"bulk_modulus_GPa": null, "shear_modulus_GPa": null, "young_modulus_GPa": null, "poisson_ratio": null, "elastically_stable": false, "elastic_constants_GPa": {"C11": 133, "C12": 69.2, "C13": 72.2, "C22": 187, "C23": 83.9, "C33": 212, "C44": 9.4, "C55": 65.1, "C66": 31.2, "C15": 55.6, "C25": 10.0, "C35": -12.0, "C46": 27.4}, "density_g_per_cm3": 5.62}, "ground_state": {"method": "r²SCAN", "program": "dft", "energy_above_hull_meV_per_atom": 108, "magnetic_order": "none"}, "notes_on_the_results": {"notes": ["The crystal is mechanically unstable, and has no moduli: a strain in the proportions ε₄ = 1, ε₆ = −0.7 lowers its energy."]}, "run_times": {"this_property": ["r²SCAN relaxation in a fixed cell for the elastic constants, 9 runs (16 atoms, 84 k-points): from 9 s (2 steps) to 23 s (5 steps) on 16 vCPUs, summing to 2.5 min."]}}